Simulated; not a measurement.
{"material": "Pd2HfAl", "structure_type": "Heusler", "space_group": "Fm-3m (225)", "method": "Plane-wave PAW DFT, on a perfect, fully ordered crystal. r²SCAN, PBEsol and RPBE each relaxed it at 0 K within its space group, and searched its primitive cell for a lower electronic or magnetic state. Each keeps its own lattice. The main method is r²SCAN, whose lattice and moments any further method takes, with no such search. Spin–orbit coupling is left out unless it's named. The values are thermal means at 295 K over the interpolated bands' Fermi surface, of both spins. ρλ is the resistivity times the mean free path if every state has the same path, and at equal specularity and reflection a lower one usually means that walls and grain boundaries cost less. Its mean is that of the mean conductivity. The ballistic conductance is per area of the named plane. Sheets are counted in the double-zone scheme where the space group sticks bands together. These values have no lab check of their own.", "conventional_cell_by_method": {"r²SCAN": {"a_A": 6.3861}, "PBEsol": {"a_A": 6.355}, "RPBE": {"a_A": 6.479}}, "primitive_cell_in_r²SCAN": {"vectors_A": [[0.0, 3.193, 3.193], [3.193, 0.0, 3.193], [3.193, 3.193, 0.0]], "fractional_sites": [["Hf", 0.5, 0.5, 0.5], ["Al", 0.0, 0.0, 0.0], ["Pd", 0.25, 0.25, 0.25], ["Pd", 0.75, 0.75, 0.75]]}, "doubts": ["Some of these results are doubtful; see the notes after them."], "by_method": {"r²SCAN": {"rho_lambda_1e-16_ohm_m2": 11.1, "ballistic_conductance_1e15_S_m2": {"(001)": 0.595, "(110)": 0.674, "(111)": 0.725, "mean over all planes": 0.673}, "area_of_both_spins_per_A2": 27.4, "mean_speed_1e5_m_s": 5.42, "states_per_eV_and_atom": 0.542}, "PBEsol": {"rho_lambda_1e-16_ohm_m2": 10.9, "ballistic_conductance_1e15_S_m2": {"(001)": 0.608, "(110)": 0.688, "(111)": 0.742, "mean over all planes": 0.689}, "area_of_both_spins_per_A2": 28.1, "mean_speed_1e5_m_s": 5.16, "states_per_eV_and_atom": 0.575}, "RPBE": {"rho_lambda_1e-16_ohm_m2": 11.3, "ballistic_conductance_1e15_S_m2": {"(001)": 0.586, "(110)": 0.662, "(111)": 0.712, "mean over all planes": 0.662}, "area_of_both_spins_per_A2": 27.0, "mean_speed_1e5_m_s": 5.08, "states_per_eV_and_atom": 0.593}, "r²SCAN with spin–orbit coupling": {"rho_lambda_1e-16_ohm_m2": 11.6, "ballistic_conductance_1e15_S_m2": {"(001)": 0.571, "(110)": 0.648, "(111)": 0.696, "mean over all planes": 0.647}, "area_of_both_spins_per_A2": 26.4, "mean_speed_1e5_m_s": 5.33, "states_per_eV_and_atom": 0.54}, "LAK": {"rho_lambda_1e-16_ohm_m2": 11.9, "ballistic_conductance_1e15_S_m2": {"(001)": 0.56, "(110)": 0.635, "(111)": 0.681, "mean over all planes": 0.633}, "area_of_both_spins_per_A2": 25.8, "mean_speed_1e5_m_s": 5.21, "states_per_eV_and_atom": 0.533}, "TASK": {"rho_lambda_1e-16_ohm_m2": 10.9, "ballistic_conductance_1e15_S_m2": {"(001)": 0.606, "(110)": 0.691, "(111)": 0.744, "mean over all planes": 0.69}, "area_of_both_spins_per_A2": 28.1, "mean_speed_1e5_m_s": 6.11, "states_per_eV_and_atom": 0.49}, "HSE06": {"rho_lambda_1e-16_ohm_m2": 11.7, "ballistic_conductance_1e15_S_m2": {"(001)": 0.57, "(110)": 0.645, "(111)": 0.692, "mean over all planes": 0.644}, "area_of_both_spins_per_A2": 26.2, "mean_speed_1e5_m_s": 6.19, "states_per_eV_and_atom": 0.457}}, "mean_rho_lambda": {"range_across_methods_as_percent_of_their_mean": 8.6, "over_copper's_in_the_same_functional": {"r²SCAN": 1.7, "PBEsol": 1.67, "RPBE": 1.64, "r²SCAN with spin–orbit coupling": 1.76, "LAK": 1.8, "TASK": 1.65, "HSE06": 1.77}}, "sheets_in_r²SCAN_at_0_K_with_at_least_1_percent_of_the_area": [{"copies": 1, "form": "open", "percent_of_the_area": 72.0, "mean_speed_1e5_m_s": 5.62}, {"copies": 3, "form": "closed, around electrons", "percent_of_the_area": 13.0, "mean_speed_1e5_m_s": 5.53}, {"copies": 4, "form": "closed, around holes", "percent_of_the_area": 15.0, "mean_speed_1e5_m_s": 4.21}], "percent_of_the_projected_states_within_0.1_eV_of_the_Fermi_level_in_r²SCAN": {"Hf s": 1, "Hf p": 1, "Hf d": 40, "Al s": 1, "Al p": 18, "Pd s": 5, "Pd p": 2, "Pd d": 33}, "notes_on_the_results": {"doubts": ["Its lattice has imaginary harmonic phonons at 295 K in r²SCAN, PBEsol, RPBE and r²SCAN with spin–orbit coupling, of up to 4.5i meV. Whether the real crystal keeps this structure wasn't calculated."]}, "run_times": ["r²SCAN relaxation of the crystal, with a search for lower electronic states, in the DFT code (4 atoms): 40 s on 32 vCPUs (AMD EPYC).", "PBEsol relaxation of the crystal, with a search for lower electronic states, in the DFT code (4 atoms): 30 s on 32 vCPUs (AMD EPYC).", "RPBE relaxation of the crystal, with a search for lower electronic states, in the DFT code (4 atoms): 21 s on 32 vCPUs (AMD EPYC).", "r²SCAN Fermi surface, in the DFT code (4 atoms): 12 s on 16 vCPUs (AMD EPYC).", "PBEsol Fermi surface, in the DFT code (4 atoms): 10 s on 16 vCPUs (AMD EPYC).", "RPBE Fermi surface, in the DFT code (4 atoms): 10 s on 16 vCPUs (AMD EPYC).", "r²SCAN with spin–orbit coupling Fermi surface, in the DFT code (4 atoms): 21 s on 16 vCPUs (AMD EPYC).", "LAK Fermi surface, in the DFT code (4 atoms): 13 s on 16 vCPUs (AMD EPYC).", "TASK Fermi surface, in the DFT code (4 atoms): 13 s on 16 vCPUs (AMD EPYC).", "HSE06 Fermi surface, in the DFT code (4 atoms): 20 s on 16 vCPUs (AMD EPYC)."]}